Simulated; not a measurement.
{"film": "amorphous In–Zn oxide (In:Zn = 5:1)", "defect": "one F in place of an O", "series": "F atoms in place of O in amorphous In–Zn oxide (In:Zn = 5:1), from site to site", "method": "Plane-wave PAW DFT in our DFT code, at the one k-point (¼, ¼, ¼) and at the film's own fixed lattice. r²SCAN found the structures, with the middle of a smooth cutoff at 330 eV in the searches and then at 540 eV. HSE06, DD-PBE0 and HISS are single points at those structures, at 510 eV. DD-PBE0 has 1/ε∞ = 0.244 of exact exchange, by the film's calculated ε∞, and HISS is a double range-separated hybrid. An even number of electrons was relaxed without spin, and then tested for a lower magnetic state in r²SCAN, but not in the hybrids. \"HSE06, relaxed\" is no single point, but has each structure converged again in HSE06. At each charge DFT relaxed starting structures about the site. Where a first round of those gave a form of the wanted sort, with an even number of electrons, a learned potential proposed more. The lowest form of that sort was taken, which needn't be the lowest in the cell. Where hops were searched, it then settled, step by step, into any lower minimum that it reaches with its charge kept, either over less than 0.2 eV or, if that minimum is no hop away, by a way no higher than its lowest hop. The film wasn't annealed about it. At +1 it's the ion F⁻ at the chosen O's site, or within 2.5 Å of it. At −1, r²SCAN searched for a form that traps two further electrons on metals, of which one lies within 4.2 Å of that site or of the ion. Where there is none, or the level (+1/−1) lies over the conduction edge, it's a shallow donor as far as this search shows, and any such trap is at most metastable. Its starts had the ion at or beside its site, so that form and level are for an ion that has had no time to diffuse away. Parting into a neutral vacancy and a distant ion is often lower, and is estimated apart, where both were calculated. That adds the vacancy's formation energy to that of the added ion that is its cell's lowest in r²SCAN, with no interaction or barrier. Charge 0 wasn't searched, since all three traps of one electron that we tested gave it to the band in a larger cell. A hop moves the defect by over 1.5 Å, or changes which anions are bonded to each other. It keeps its charge all the way, and in r²SCAN has a barrier back of at least 0.15 eV. Ways on which the charge leaves for a band weren't aimed at, and don't count. A move of under 2.5 Å counts only if the ion both loses a metal and gains one. Changing places with an O was hardly searched. A hop may only cross the void that it's in, and leaving that can take several times as much, so the lowest doesn't show how mobile it is. Its hops were aimed at places between the film's atoms. Most leave its own site vacant, though an O may move in. Those by way of a second vacancy, which may be far lower, weren't searched. A hop's barrier is r²SCAN's highest saddle over the start, with no zero-point energy or correction for images. Where it has several, those within 0.1 eV of that one were tested too, and some lower ones, as where its prefactor is large. Its rate adds the waiting time over any of them that lengthens the wait by a quarter or more in some method. An untested one may still be the slowest. A rate is along that one way, and counts no time in any minimum but the start. A hop's end may fall further. A single hop may be undone, so these aren't the activation energies of diffusion. Climbing-image nudged elastic bands (NEBs) ran towards the likeliest neighbouring minima. A saddle was sought at each hump, and any that converged was relaxed down both sides, until saddles, or NEBs with no hump, joined the two ends, or a few rounds had run. The lowest hops found are given, with each sort of end in turn. Rates are from harmonic transition-state theory with quantum modes and no thermal expansion, times Skodje and Truhlar's tunnelling factor for a parabolic barrier. A prefactor is one saddle's rate divided by exp(−barrier/kT), so it includes the zero-point energy, which the barrier leaves out. Every method's rate has r²SCAN's prefactor, in which any other mode within 15 cm⁻¹ of zero counts as 15. The modes are the whole cell's, at the lower cutoff. Structures and charges are r²SCAN's. A way that was still unjoined after a few rounds of NEBs was dropped, unless those put it under every joined hop, in which case more were run. In, Ga and Zn count as bonded to O, F or N within 2.65, 2.35 and 2.5 Å, and to Cl within 0.35 more. Two anions are bonded within 2.1 Å, or 2.3 with Cl. A metal's count of O leaves out an added O₂. Its bond to O is broken or made if it passes that length by 0.15 Å on both sides.", "film's_making": "The film is modelled by 7 cubic, periodic and stoichiometric cells of 174 atoms, with no surface and no hydrogen of their own. A learned potential cooled each from a melt, at 30 K/ps from 1,900 to 700 K, at no pressure. Most compositions were cooled more slowly, but those like this one then tend to crystallise. 1 more of this film's cells was dropped for beginning to crystallise. r²SCAN relaxed the cells to zero pressure, though a cube keeps a shear stress of about 1 GPa, and aged them: it put a vacancy (neutral, and +2) or a proton at each O, or a hydride beside each metal atom, relaxed, undid that and relaxed again, and kept any form that was over 0.04 eV lower with no O–O or metal–metal bond. A wider search can still find lower ones. A sputtered or ALD film isn't made so, and its structure may differ.", "known_errors": "At 14 sites of seven such defects in two compositions, r²SCAN's search was repeated with about twice the starts and paths. Two, of F and Cl in an O's place, found lower starts and hadn't ended. Of the others' 14 lowest barriers, eight stayed within 0.05 eV, and six fell, by 3 to 23%, so a lower hop is often missed. Converged again in cells four times as large, in r²SCAN at the lower cutoff, 13 barriers moved by 0.06 eV (root mean square; 4% of their mean), and one of them by about 20%. Another, which moves 26 atoms, didn't converge there. At the same structures, 94 r²SCAN barriers, none of them O₂'s, differed in VASP by 0.05 eV (root mean square; 4% of their mean), and the oxide ion's by 9%. Against the RPA at the same structures, 131 barriers of F, Cl, N₂ and the oxide ion differed by 8% in r²SCAN, 4% in HSE06, 5% in DD-PBE0 and 14% in HISS (root mean squares, over their mean of 1.3 eV). These defects' prefactors weren't tested, and nor was the harmonic approximation.", "lab_check": "We know of no measured barrier or rate that is surely this defect's, so these values are unchecked.", "cell": {"atoms": "In60 Zn12 O102", "side_Å": 13.25, "film's_density_g/cm³": 6.63}, "site": "cell 4, site 123 (In4), an O that was chosen at random, apart from its cell's others", "charges": [{"charge": "+1", "start": {"it_is": "a fluoride ion", "its_anions": [{"atom": "F", "its_metals_(and_how_many_O_each_has)": "In at 2.22 Å (5 O), In at 2.23 Å (4 O), In at 2.38 Å (4 O), In at 2.47 Å (5 O)", "Bader_charge_e": -0.81}]}, "search": "18 relaxations at neighbouring places, 18 NEBs and 17 saddles, some of which may be the same", "hops": [{"hop": "F moves to another place", "its_move_Å": 4.68, "its_metals": {"kept": "none", "lost": "In4", "gained": "In3"}, "from_its_site_at_the_start_and_the_end_Å": [0.3, 4.5], "an_O_ends_within_1_Å_of_where_it_was": false, "saddles_on_the_way": 2, "film's_change": {"furthest_move": "F by 4.68 Å", "move_over_0.5_Å": "1 F, 1 In and 1 O", "bonds_broken": "1 In–O", "bonds_made": "2 In–O"}, "saddle": {"its_unstable_mode_moves_most": "F", "its_anions": [{"atom": "F", "its_metals_(and_how_many_O_each_has)": "In at 2.26 Å (4 O), In at 2.38 Å (5 O), In at 2.39 Å (4 O)", "Bader_charge_e": -0.83}], "atoms_within_3.5_Å_of_the_moving_F_xyz": "F 0.00 0.00 0.00; In -0.90 -1.92 0.79; In -0.50 1.42 1.85; In 0.14 1.87 -1.48; O -1.66 -0.29 1.80; O 1.83 0.76 -1.63; O 0.36 2.68 0.50; O -0.05 -2.65 -0.98; O -1.93 1.61 -1.71; O 0.96 -2.50 1.57; In 3.07 0.57 -0.05; In -3.15 0.55 -0.08; Zn 1.69 -0.81 -2.66; O 1.38 1.08 2.97", "imaginary_wavenumber_cm⁻¹": 108}, "end": {"it_is": "a fluoride ion", "its_anions": [{"atom": "F", "its_metals_(and_how_many_O_each_has)": "In at 2.20 Å (5 O), In at 2.22 Å (4 O), In at 2.25 Å (5 O)", "Bader_charge_e": -0.8}]}, "end_over_the_start_eV": {"r²SCAN": 0.93, "HSE06": 0.84, "DD-PBE0": 0.84, "HISS": 0.78, "HSE06, relaxed": 0.84}, "barrier_eV": {"r²SCAN": 2.22, "HSE06": 2.34, "DD-PBE0": 2.34, "HISS": 2.56, "HSE06, relaxed": 2.33}, "barrier's_range_across_methods": {"eV": 0.34, "percent_of_their_mean": 15}, "zero-point_change_eV": -0.04, "rates": {"100 °C": {"prefactor_THz": 55.0, "log10_of_the_rate_per_second": {"r²SCAN": -16.2, "HSE06": -17.8, "DD-PBE0": -17.8, "HISS": -20.9, "HSE06, relaxed": -17.7}, "range_in_decades": 4.6}, "250 °C": {"prefactor_THz": 49.0, "log10_of_the_rate_per_second": {"r²SCAN": -7.7, "HSE06": -8.8, "DD-PBE0": -8.8, "HISS": -11.0, "HSE06, relaxed": -8.7}, "range_in_decades": 3.3}, "400 °C": {"prefactor_THz": 47.0, "log10_of_the_rate_per_second": {"r²SCAN": -2.9, "HSE06": -3.8, "DD-PBE0": -3.8, "HISS": -5.5, "HSE06, relaxed": -3.8}, "range_in_decades": 2.6}}}], "barriers_of_the_other_hops_that_were_found,_in_r²SCAN_at_the_lower_cutoff_eV": [2.4, 2.56, 2.57, 2.99], "notes": ["r²SCAN's search also met a minimum 0.33 eV under the start, with the defect 2.9 Å away and 3 of the atoms moved by over 0.5 Å."]}], "note_on_the_runs": "A run of rough relaxations has up to four, with the time of all and the steps of the longest.", "run_times": ["rough r²SCAN relaxations of a search, in our DFT code, 5 runs (174 atoms): 415 to 963 s each on 4 vCPUs (AMD EPYC, Intel Xeon).", "rough r²SCAN bands, with their saddles and descents, in our DFT code, 18 runs (174 atoms): 553 to 4,649 s each on 4 vCPUs (AMD EPYC, AMD EPYC 9755, Intel Xeon).", "r²SCAN saddle search and single point, in our DFT code (174 atoms): 251 s on 8 vCPUs (AMD EPYC).", "single points in HSE06, DD-PBE0, HISS, with the search for lower states, in our DFT code, 2 runs (174 atoms): 41 to 59 s each on one H100.", "HSE06 saddle search and single point, in our DFT code (174 atoms): 43 s on one H100.", "r²SCAN relaxation and single point, in our DFT code (174 atoms): 170 s on 8 vCPUs (AMD EPYC).", "HSE06 relaxation and single point, in our DFT code (174 atoms): 27 s on one H100.", "the whole cell's rough r²SCAN force constants, by finite differences, in our DFT code, 2 runs (174 atoms): 228 to 250 s each on one H100."]}